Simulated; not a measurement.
{"formula": "LiTa4O8", "space_group": "Cm", "property": "orbital make-up of the electronic states", "method": {"name": "r²SCAN, with Löwdin's projections of the states", "program": "our DFT code", "known_error": "In our tests on 61 crystals, our DFT code and VASP agreed within 0.05 eV on a centre and 1 point on a share nine times in ten, but another choice of orbitals often changes a share by 10 to 60% of itself, and typically moves a centre by 0.1 eV, or by 0.3 for an early metal's d and 0.7 for a metal's p."}, "notes": ["Our DFT code projects the states on free atoms' orbitals, made orthogonal by Löwdin's method, and our own script averages over energy, so counts and shares are approximate.", "A shell's centre is the mean energy of the middle 80% of its filled states, over all its element's atoms, and its marks are the means around their 10% and 90% points. Its count includes its share of the bonds, so a formally empty shell has one too.", "What a shell has below the lowest energy that is counted, as in the 2s bands of N, O and F, is left out, so its count can be short.", "Energies are from the Fermi level, and states are counted down to −12 eV. A shell may have gaps between its marks, so its centre is a mean and needn't be a level. Weight in a distant band can pull a mark far out, and the centre too.", "Densities of states are of both spins, and are converged to about 5%, except beside narrow peaks and in dips. Those at the Fermi level are averaged over about 0.1 eV, so beside a steep edge they take in its tail.", "The rest of the states lies in shells that aren't named, such as most elements' outer s, or in no orbital, as between the atoms. Most metals' empty p shells aren't projected on, so their neighbours' counts and shares take in part of that weight.", "These states are calculated without spin–orbit coupling, which would split Ta 5d."], "caution": "The crystal's structure or ground state is in some doubt; see the notes after the results.", "structure": {"cell": {"a": 9.602, "b": 10.174, "c": 9.582, "beta": 95.62}, "sites": [["Li", "2a", 0, 0, 0], ["Li", "2a", 0.2562, 0, 0.1681], ["Li", "2a", 0.6088, 0, 0.5346], ["Ta", "2a", 0.0241, 0, 0.4812], ["Ta", "2a", 0.2314, 0, 0.6887], ["Ta", "2a", 0.5275, 0, -0.0173], ["Ta", "2a", 0.7293, 0, 0.1859], ["Ta", "4b", 0.0074, 0.2166, 0.7052], ["Ta", "4b", 0.0165, 0.2796, 0.1986], ["Ta", "4b", 0.2402, 0.2799, 0.971], ["Ta", "4b", 0.2491, 0.2159, 0.4652], ["O", "4b", 0.0815, 0.3617, 0.8501], ["O", "4b", 0.084, 0.1359, 0.3501], ["O", "4b", 0.1268, 0.3137, 0.5834], ["O", "4b", 0.1283, 0.1634, 0.0849], ["O", "4b", 0.1733, 0.3642, 0.3222], ["O", "4b", 0.1725, 0.136, 0.8195], ["O", "4b", 0.3657, 0.366, 0.1261], ["O", "4b", 0.3633, 0.1363, 0.6312], ["O", "4b", 0.3767, 0.1646, 0.3295], ["O", "4b", 0.3802, 0.3344, 0.841], ["O", "4b", 0.391, 0.1337, 0.0443], ["O", "4b", 0.393, 0.3629, 0.5382]], "relaxed_in": "r²SCAN", "starting_structure": "a guess, made by putting other elements into another crystal's structure, and relaxing or resizing it with learned potentials"}, "values": {"filled_shells": {"Ta 5d": {"electrons_per_atom": 2.8, "centre_eV": -5.84, "lower_mark_eV": -8.7, "upper_mark_eV": -1.8}, "O 2p": {"electrons_per_atom": 4.9, "centre_eV": -6.2, "lower_mark_eV": -8.5, "upper_mark_eV": -4.2}}, "states_at_the_fermi_level_per_eV_per_atom": 0.13, "mean_states_per_eV_per_atom_in_ranges_from_the_fermi_level": {"−1.5 to 0 eV": 0.051, "−0.3 to 0 eV": 0.084, "0 to 0.3 eV": 0.15, "0 to 1.5 eV": 0.35}, "shares_at_the_fermi_level_percent": {"Ta 5d": 73, "O 2p": 15, "the rest": 11}, "states_at_the_fermi_level_per_eV_per_atom_of_its_element": {"Ta 5d": 0.31, "O 2p": 0.032}}, "ground_state": {"method": "r²SCAN", "program": "our DFT code", "energy_above_hull_meV_per_atom": 0, "magnetic_order": "none"}, "notes_on_the_results": {"notes": ["Within 1.5 eV of the Fermi level the density of states, per eV and atom and averaged over about 0.1 eV, is highest (0.74) at +1.40 eV. Unaveraged, it is under 0.002, as in a gap or a very light band, from about −1.92 to −0.72 eV.", "The remaining notes are on the crystal's structure and ground state.", "The crystal's relaxation moved far from the starting structure.", "The ground state's Fermi level lies about 0.7 eV above a gap of about 1.1 eV, with 3 electrons between them for every 39 atoms."]}, "run_times": {"this_property": ["Our DFT code, r²SCAN single point with density of states (39 atoms, 100 k-points, 700-point k-mesh for the density of states): 6.3 min on 16 vCPUs (AMD EPYC)."]}}